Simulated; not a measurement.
{"reaction": "Ru(dmbd)(CO)2 + CH3OH → RuH(CH3O)(dmbd)(CO)2", "what": "Oxidative addition in the gas: the metal inserts into the O–H bond of CH3OH.", "abbreviations": {"dmbd": "2,3-dimethylbutadiene, C6H10"}, "about": "One reaction of two uncharged molecules in the gas. The first is a precursor for atomic layer or chemical vapour deposition, a fragment of one or the product of its earlier exchanges, and the other a co-reactant, etchant, by-product or radical that it may meet. Such reactions run where doses overlap, and are only analogues of those on a surface. The reaction was listed by rule, so the same pair may react faster in another way, and its molecules may never have been made. Each is taken as a monomer, though some, such as BH3 and many of Al's, dimerise. Formulas show which atoms are joined, and no multiple bonds.", "method": {"program": "PySCF 2.15.1, in Gaussian basis sets with density fitting. Elements beyond Kr have scalar-relativistic core potentials, and lighter ones no relativity.", "search": "The learned potential OrbMol-v2 searched each molecule's shapes, conformers and spins. It sought the path from random guesses with the bonds half made, and by drawing the free molecules together, and followed each saddle down on both sides. Isomers of one complex are taken to interconvert freely.", "structures": "The lowest few forms of each molecule and the lowest path's saddles were relaxed in ωB97X-D3(BJ), in def2-TZVP with def2-SVP on C and H. So were that path's intermediates, and the reactants' complex and the deepest one where the potential binds them by over 34 kJ/mol, in one whole spin. That functional also gave the harmonic vibrations (by finite differences), the dipoles, the Mayer bond orders and the Hirshfeld charges, whose free atoms are spherical, spin-restricted Hartree–Fock ones.", "energies": "Single points on those structures in def2-TZVPD, with no counterpoise correction. ωB97M-V is the main method, and each molecule has the spin that is lowest in it. Open shells are unrestricted, and so is a singlet saddle, pair's complex or molecule with a partly filled d shell, where ωB97X-D3(BJ) finds that lower. Those states were tested for stability only in that functional, from which the others start. The d⁰ molecules of Cr, Ru and Os were tested too, unless a doubt says otherwise, but are taken as open shells only where all four functionals prefer that by 8 kJ/mol or more, since exact exchange favours it. Other singlet molecules are restricted and untested. r²SCAN has no exact exchange, and usually puts barriers too low. Spin–orbit coupling is left out, but for the levels of free O, OH and halogen atoms, which are from separate first-order PBE0 runs in our DFT code.", "thermal_terms": "Ideal gases at 1 bar, of rigid rotors with unscaled harmonic vibrations, each in one conformer. The entropy of modes under about 100 cm⁻¹ is damped by Grimme's formula. All the methods share these terms.", "rates": "Transition-state theory from the free reactants over each saddle, with Eckart's tunnelling. That is in series with their meeting, as hard spheres 5 Å across, and with the products' parting, by detailed balance with such a meeting (or for a single product, with its falling apart at kT/h). They're forward rates, in the limit of high pressure, with any complex in a steady state. An error of 10 kJ/mol changes one eightfold at 300 °C. The shared entropies' error can be tenfold too, and isn't in the spread."}, "known_errors": ["Against measurements on small molecules, ωB97M-V missed three of our five marks. Its reaction enthalpies are off by 7 kJ/mol on average (8%) in 27 cases with no transition metal, which passed, and by 20 (24%) in 14 with one, which missed. Its 16 rates of abstraction are off threefold on average, which passed. Its 12 other rates are off twentyfold, and their changes between like cases by 106%, which missed. The worst are its only two of transition metals: Ti(NMe2)4 with NH3 is ten million times too slow, for no known reason, and Fe(CO)4 with H2, which changes spin, 20,000 times too fast. Its 20 activation energies are off by 7 kJ/mol (42%), which missed. In that order CCSD(T), which lacks that Ti case, is off by 6%, 16%, elevenfold, eightfold and 21%. Four more cases have no calculated rate. Nearly all the rates are of silanes and germanes, and none is of Mo, W, Ru, Rh or Ir, nor of an exchange between centres, a silylation, an addition to an oxo or a transfer of O.", "In 47 random cases with a rate, most of them small, a separate search from other random starts gave one over ten times higher in 1 (2%), by 300,000 times, and over ten times lower in 2.", "DFT refines only the potential's lowest saddle for a stage, unless that fails. "], "molecules": {"Ru(dmbd)(CO)2": {"spin": "singlet", "charges_e": ["Ru +0.30"], "dipole_D": 3.22, "symmetry_number": 1}, "CH3OH": {"spin": "singlet", "reacting_bonds": ["O–H 0.96 Å, order 0.98"], "charges_e": ["O -0.26"], "dipole_D": 1.78, "symmetry_number": 1}, "RuH(CH3O)(dmbd)(CO)2": {"search": "This form is from a further search, which made its ligands change places. It's 11 kJ/mol under the first search's in ωB97M-V, from which the path was sought.", "spin": "singlet", "reacting_bonds": ["Ru–O 2.09 Å, order 0.59", "Ru–H 1.58 Å, order 0.89"], "charges_e": ["Ru +0.33"], "dipole_D": 4.72, "symmetry_number": 1}}, "the_parted_bond_in_the_product": "O–H 2.55 Å, order 0.00", "reaction_enthalpy_at_298_K_kJ_mol": {"ωB97M-V": -3.4, "PW6B95-D3(BJ)": 7.6, "PBE0-D3(BJ)": 13.0, "r²SCAN-D4": -11.3, "range": "24.3 kJ/mol, 275% of their mean size", "signs": "differ"}, "of_which_zero_point_kJ_mol": -0.2, "reaction_entropy_at_298_K_J_mol_K": -178.8, "ωB97M-V_reaction_free_energy_at_1_bar_kJ_mol": {"100 °C": 63.4, "200 °C": 81.0, "300 °C": 98.4, "400 °C": 115.6}, "paths": [{"whole_spin": "singlet", "tries": 264, "path": "The lowest found. A lower one may exist.", "stages": [{"saddle_between": "the reactants' complex and the product, by descents on the potential, whose saddle is like this one", "imaginary_mode_cm-1": "1075i", "enthalpy_over_the_free_reactants_at_298_K_kJ_mol": {"ωB97M-V": 76.6, "PW6B95-D3(BJ)": 89.1, "PBE0-D3(BJ)": 83.5, "r²SCAN-D4": 64.3, "range": "24.8 kJ/mol, 32% of their mean size", "signs": "agree"}, "of_which_zero_point_kJ_mol": -6.7, "entropy_at_298_K_J_mol_K": -179.7, "parting": ["O–H 1.55 Å, order 0.21"], "forming": ["Ru–O 2.12 Å, order 0.56", "Ru–H 1.59 Å, order 0.63"], "charge_on_the_first_reactants_atoms_e": 0.24, "structure_Å": "Ru 0.00 0.00 0.00; C 1.11 1.48 -1.12; H 1.84 2.12 -0.62; H 0.42 2.03 -1.78; C 1.54 0.16 -1.47; C 2.97 -0.27 -1.28; H 3.46 0.36 -0.52; H 3.06 -1.32 -0.96; H 3.53 -0.15 -2.22; C 0.51 -0.74 -1.97; C -0.80 -0.20 -2.03; H -1.62 -0.91 -2.18; H -0.98 0.81 -2.43; C 0.77 -2.19 -2.30; H 1.63 -2.60 -1.76; H 0.94 -2.29 -3.38; H -0.12 -2.78 -2.03; C 1.07 0.22 1.55; O 1.78 0.40 2.43; C -1.44 1.28 0.52; O -2.27 2.01 0.81; C -1.43 -1.80 1.94; H -2.04 -0.95 2.30; H -2.00 -2.74 2.12; H -0.52 -1.84 2.58; O -1.13 -1.71 0.57; H 0.38 -1.51 0.31"}], "lowest_complexes_found": [{"what": "the reactants' complex", "enthalpy_over_the_free_reactants_at_298_K_kJ_mol": {"ωB97M-V": -69.5, "PW6B95-D3(BJ)": -58.9, "PBE0-D3(BJ)": -62.8, "r²SCAN-D4": -69.9, "range": "11.0 kJ/mol, 17% of their mean size", "signs": "agree"}, "entropy_at_298_K_J_mol_K": -165.1, "parting": ["O–H 0.96 Å, order 0.94"], "forming": ["Ru–O 2.28 Å, order 0.23", "Ru–H 2.65 Å, order 0.02"], "charge_on_the_first_reactants_atoms_e": -0.16}]}], "rates": {"°C": [100, 200, 300, 400], "log10_rate_constant_cm3_per_molecule_and_s": {"ωB97M-V": [-26.2, -23.9, -22.3, -21.2], "PW6B95-D3(BJ)": [-27.9, -25.3, -23.5, -22.2], "PBE0-D3(BJ)": [-27.2, -24.7, -23.0, -21.7], "r²SCAN-D4": [-24.5, -22.5, -21.2, -20.2], "range": [3.4, 2.8, 2.3, 2.0]}, "ωB97M-V_log10_chance_per_collision": [-16.8, -14.6, -13.0, -11.9], "ωB97M-V_limited_at_300_°C_by": "a saddle", "ωB97M-V_tunnelling_factor_at_the_highest_saddle": [2.3, 1.6, 1.4, 1.3]}, "doubts": ["A single product has to lose its energy in collisions, so at a reactor's low pressure the rate can be far lower, or the product may fall apart in another way.", "Some of these results are doubtful; see the notes after them."], "notes_on_the_results": {"doubts": ["In ωB97X-D3(BJ) RuH(CH3O)(dmbd)(CO)2 has a singlet form at least 45 kJ/mol lower, in which a new C–H bond has formed, so it may not last.", "On the potential the singlet saddle's descent towards the products stops in a strained form, about 28 kJ/mol over them. The way between the two wasn't sought, so the barrier may be higher."]}, "run_times": ["search over shapes, conformers and spins, with the learned potential OrbMol-v2, 2 runs (6 to 21 atoms): 12 to 119 s each on 4 vCPUs (AMD EPYC).", "ωB97X-D3(BJ) relaxations and vibrations, and single points in four functionals, in PySCF (21 atoms): 2,797 s on 8 vCPUs (AMD EPYC).", "ωB97X-D3(BJ) relaxations and vibrations, and single points in four functionals, in PySCF (6 atoms): 31 s on 4 vCPUs (AMD EPYC).", "search over shapes, conformers and spins, with the learned potential OrbMol-v2 (27 atoms): 166 s on 16 vCPUs (Intel Xeon).", "ωB97X-D3(BJ) relaxations and vibrations, and single points in four functionals, in PySCF, 3 runs (27 atoms): 3,786 to 4,119 s each on 16 vCPUs (AMD EPYC, Intel Xeon).", "search for a reaction's path, with the learned potential OrbMol-v2, 3 runs (27 atoms): 811 to 2,402 s each on 16 vCPUs (AMD EPYC, Intel Xeon).", "ωB97X-D3(BJ) saddle search and vibrations, and single points in four functionals, in PySCF (27 atoms): 2,182 s on 16 vCPUs (AMD EPYC).", "ωB97X-D3(BJ) relaxation of a complex, its vibrations, and single points in four functionals, in PySCF (27 atoms): 2,153 s on 16 vCPUs (AMD EPYC).", "search for forms with the ligands in other places, with the learned potential OrbMol-v2 (27 atoms): 80 s on 4 vCPUs (Intel Xeon)."]}